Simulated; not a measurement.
{"material": "P2₁/c LaTaO₄(100) on F-43m SiGe(110)", "family": "junctions of semiconductors and insulators", "design": {"substrate": "SiGe", "film": "LaTaO4", "fit": 1}, "method": "One abrupt interface between two stoichiometric slabs in vacuum, at 0 K, with the film strained to the substrate. Indices are on the axes of each space group's standard setting. Each crystal was relaxed beforehand in r²SCAN+rVV10 in VASP. The learned potential PET-MAD ranked its faces and endings, and with D3 chose the arrangement, and but for magnetic metals and some other magnets set the film's thinning and inner displacements and each slab's far face, which DFT holds as they are. r²SCAN+rVV10 in our DFT code (PAW, 480 eV, dipole correction) relaxed up to 6 Å on each side of the interface, and the same atoms of each slab alone, for up to three pairs of endings. The values are those of the pair with the highest work of separation less the cost of its two cuts, which is the potential's less what the bare slabs gain in DFT. Band edges are those of the unstrained bulk crystals in HSE06, plus any spin–orbit shift from r²SCAN in VASP, lined up by the atoms' potentials in each slab's middle, and followed to the interface along any field there.", "check_against_measurements": {"summary": "The valence offsets were compared with published measurements on 103 pairs, whatever face was measured, and the conduction offsets on 40, many of them derived from measured gaps. They were 0.91 and 0.93 eV off (root mean square). Half of the valence offsets were within 0.38 eV, but 19 missed by over 1 eV, and the worst by 3.9 eV. Sorted afterwards, those with a face that is said to be made neutral by a partly filled plane, or with a warning of a field, did no better than predicting no change, and those with a gap of over 6 eV were about 1.2 eV off. The work and the dipole are unchecked. About a fifth of the library was added after this comparison: most of its magnets, ordered alloys and semimetals, every crystal of over 24 atoms, and those with Pr, Nd or a noble gas.", "properties": {"valence offset": {"bar": "missed, with a mean error in a change of 0.92 eV, against a bar of 0.35 and 1.76 for predicting no change", "least_change_taken_as_resolved": "0.95 eV"}, "conduction offset": {"bar": "missed, with a mean error in a change of 0.70 eV, against a bar of 0.35 and 1.42 for predicting no change", "least_change_taken_as_resolved": "0.95 eV"}}}, "known_limit": "Our DFT code often warns that a k-mesh, which is shifted off Γ, lacks the crystal's symmetry. For 107 bulk crystals with that warning, the HSE06 gaps were within 0.1 eV of VASP's. Its effect on the slabs is untested.", "warnings": ["Nothing tests how far the two crystals would react in time, or whether this interface could be grown. Other faces, endings or oxygen contents can give very different values."], "caution": "Some of these results are doubtful; see the notes after them.", "substrate": {"formula": "SiGe", "space_group": "F-43m", "lattice_lengths_A": [5.53, 5.53, 5.53], "face": "(110)", "cells_in_the_ending": 1, "outer_planes_before_relaxing": "SiGe, SiGe at 2.0 Å", "on_the_relaxed_bare_face": "each element's outermost atom lies at a depth of 0.0 Å for Ge and 0.8 Å for Si", "hse06_gap_eV": 1.01, "r2scan_rvv10_gap_without_spin_orbit_coupling_eV": 0.72, "spin_orbit_coupling_included": true, "bare_ionisation_energy_eV": 5.16, "bare_electron_affinity_eV": 4.15}, "film": {"formula": "LaTaO4", "space_group": "P2_1/c", "lattice_lengths_A": [7.617, 5.561, 7.799], "face": "(100)", "cells_in_the_ending": 1, "outer_planes_before_relaxing": "La₂O₂, O₂ at 0.3 Å, Ta₂O₂ at 1.6 Å, O₂ at 2.5 Å", "on_the_relaxed_bare_face": "each element's outermost atom lies at a depth of 0.0 Å for O, 0.6 Å for La and 1.4 Å for Ta", "note": "The lattice lengths are the unstrained crystal's, and the bare levels the strained film's.", "hse06_gap_eV": 5.0, "r2scan_rvv10_gap_without_spin_orbit_coupling_eV": 3.98, "spin_orbit_coupling_included": true, "bare_ionisation_energy_eV": 6.97, "bare_electron_affinity_eV": 1.97}, "fit": "1 cell of LaTaO₄(100) on 2 of SiGe(110), with [010] along [001], in 43.3 Å² and 124 atoms; the film is strained by +0.3% and −0.5% in the plane and +0.2% along its normal", "values": {"valence_offset_eV": -3.85, "conduction_offset_eV": 0.14, "work_of_separation_J_per_m2": 1.05, "shortest_distance_across_A": 1.73, "interface_dipole_eV": -2.04, "alignment": "between types I and II, as the two conduction edges are nearly level"}, "standard_errors": {}, "definitions": {"valence_offset_eV": "The film's valence edge less the substrate's.", "conduction_offset_eV": "The film's conduction edge less the substrate's.", "work_of_separation_J_per_m2": "The energy to part the interface into two relaxed slabs, with the film still strained.", "shortest_distance_across_A": "The shortest distance between an atom of the substrate and one of the film.", "interface_dipole_eV": "How far joining raises the film's levels against the substrate's, from where a common vacuum level puts them."}, "search": ["the learned potential PET-MAD, with D3's dispersion, relaxed 32 placings, and has a work of separation of 1.09 J/m² for this one", "SiGe ends, before relaxing and in one cell of its face, in SiGe, SiGe at 2.0 Å", "LaTaO₄ ends, before relaxing and in one cell of its face, in La₂O₂, O₂ at 0.3 Å, Ta₂O₂ at 1.6 Å, O₂ at 2.5 Å", "the far face of SiGe, away from the interface, is capped with hydrogen, which the count of atoms includes"], "other_endings": [], "bonding": "shortest distance across 1.73 Å (O–Si, the film's atom first); contacts within 1.17 times their covalent radii and 0.7 Å of both atoms' shortest: O–Si 2.3 per nm² at 1.73 Å, La–Ge 4.6 per nm² at 3.10–3.19 Å", "structure": {"cell_A": [[0.0, 5.53, 0.0], [-7.821, 0.0, 0.0], [0.0, 0.0, 60.48]], "symbols": "Ge Si Ge Si Ge Si Ge Si Ge Si Ge Si Ge Si Ge Si Ge Si Ge Si Ge Si Ge Si H H Ge Si Ge Si Ge Si Ge Si Ge Si Ge Si Ge Si Ge Si Ge Si Ge Si Ge Si Ge Si H H O O La La O O Ta Ta O O O O O O O O Ta Ta O O La La O O O O La La O O Ta Ta O O O O O O O O Ta Ta O O La La O O O O La La O O Ta Ta O O O O O O O O Ta Ta O O La La O O", "substrate_atoms": 52, "positions_from_the_learned_potential_A": [[-1.95, 2.75, 8.74], [-7.81, 1.4, 8.72], [-3.9, 0.0, 10.66], [-1.95, 4.15, 10.65], [-1.95, 2.77, 12.61], [-3.91, 1.38, 12.61], [-3.91, 0.0, 14.56], [-1.96, 4.15, 14.56], [-1.96, 2.77, 16.52], [-3.91, 1.38, 16.52], [-3.91, 5.53, 18.47], [-1.96, 4.15, 18.47], [-1.96, 2.77, 20.43], [-3.91, 1.38, 20.43], [-3.91, 0.0, 22.38], [-1.96, 4.15, 22.38], [-1.96, 2.77, 24.34], [-3.91, 1.38, 24.34], [-3.9, 5.53, 26.29], [-1.96, 4.11, 26.36], [-1.96, 2.79, 28.39], [-3.88, 1.36, 28.25], [-3.93, 0.12, 30.27], [-1.98, 4.29, 30.38], [-1.95, 3.64, 7.48], [-7.81, 0.52, 7.51], [-5.86, 2.75, 8.74], [-3.9, 1.4, 8.72], [-7.81, 0.0, 10.66], [-5.86, 4.15, 10.65], [-5.86, 2.77, 12.61], [-7.82, 1.38, 12.61], [0.0, 0.0, 14.56], [-5.87, 4.15, 14.56], [-5.87, 2.77, 16.52], [0.0, 1.38, 16.52], [0.0, 5.53, 18.47], [-5.87, 4.15, 18.47], [-5.87, 2.77, 20.43], [0.0, 1.38, 20.43], [0.0, 0.0, 22.38], [-5.87, 4.15, 22.38], [-5.87, 2.77, 24.34], [0.0, 1.38, 24.34], [-0.02, 5.52, 26.28], [-5.87, 4.15, 26.3], [-5.87, 2.7, 28.21], [-0.04, 1.34, 28.26], [-0.01, 0.13, 30.31], [-5.89, 4.44, 29.81], [-5.86, 3.64, 7.48], [-3.9, 0.52, 7.51], [-3.06, 3.68, 53.0], [-6.97, 0.99, 53.0], [-1.29, 5.17, 52.4], [-5.19, 5.03, 52.41], [-3.32, 0.9, 52.68], [-7.23, 3.78, 52.68], [-3.16, 2.42, 51.56], [-7.07, 2.26, 51.56], [-5.1, 2.75, 51.48], [-1.19, 1.92, 51.48], [-6.5, 0.5, 50.55], [-2.6, 4.17, 50.55], [-3.39, 1.4, 49.83], [-7.3, 3.27, 49.82], [-4.83, 4.64, 48.93], [-0.92, 0.03, 48.95], [-6.84, 5.0, 48.93], [-2.93, 5.2, 48.92], [-6.59, 0.89, 47.65], [-2.65, 3.78, 47.65], [-0.83, 2.23, 47.61], [-4.75, 2.45, 47.6], [-6.86, 3.8, 47.32], [-2.96, 0.87, 47.33], [-4.62, 3.64, 45.56], [-0.7, 1.05, 45.56], [-2.82, 5.22, 45.28], [-6.73, 5.0, 45.29], [-4.89, 1.02, 45.25], [-1.0, 3.67, 45.23], [-4.71, 2.43, 43.95], [-0.79, 2.26, 43.96], [-6.66, 2.8, 43.96], [-2.74, 1.89, 43.95], [-0.22, 0.5, 43.1], [-4.16, 4.18, 43.1], [-4.95, 1.41, 42.31], [-1.02, 3.26, 42.3], [-6.34, 4.64, 41.44], [-2.44, 0.03, 41.46], [-0.45, 5.02, 41.45], [-4.37, 5.19, 41.44], [-0.28, 0.89, 40.16], [-4.16, 3.78, 40.16], [-2.35, 2.23, 40.13], [-6.26, 2.45, 40.11], [-0.55, 3.8, 39.84], [-4.47, 0.87, 39.84], [-6.13, 3.64, 38.08], [-2.21, 1.05, 38.08], [-4.34, 5.22, 37.8], [-0.42, 5.0, 37.81], [-6.4, 1.02, 37.76], [-2.52, 3.67, 37.74], [-6.19, 2.42, 36.46], [-2.28, 2.27, 36.5], [-0.37, 2.79, 36.51], [-4.23, 1.89, 36.43], [-1.74, 0.4, 35.67], [-5.67, 4.18, 35.66], [-6.58, 1.33, 34.92], [-2.45, 3.16, 34.71], [-0.03, 4.54, 33.89], [-3.9, 5.46, 33.99], [-1.93, 5.01, 34.05], [-5.87, 5.13, 33.93], [-1.73, 0.94, 32.9], [-5.64, 3.62, 32.82], [-3.83, 2.11, 32.73], [-7.68, 2.39, 32.68], [-2.02, 3.69, 31.98], [-5.89, 0.89, 32.54]], "relaxed_positions_A": [[-1.95, 2.75, 8.74], [-7.81, 1.4, 8.72], [-3.9, 0.0, 10.66], [-1.95, 4.15, 10.65], [-1.95, 2.77, 12.61], [-3.91, 1.38, 12.61], [-3.91, 0.0, 14.56], [-1.96, 4.15, 14.56], [-1.96, 2.77, 16.52], [-3.91, 1.38, 16.52], [-3.91, 5.53, 18.47], [-1.96, 4.15, 18.47], [-1.96, 2.77, 20.43], [-3.91, 1.38, 20.43], [-3.91, 0.0, 22.38], [-1.96, 4.15, 22.38], [-1.96, 2.77, 24.34], [-3.91, 1.38, 24.34], [-3.89, 5.54, 26.29], [-1.95, 4.13, 26.35], [-1.94, 2.81, 28.41], [-3.88, 1.4, 28.22], [-3.9, 0.18, 30.26], [-1.97, 4.31, 30.36], [-1.95, 3.64, 7.48], [-7.81, 0.52, 7.51], [-5.86, 2.75, 8.74], [-3.9, 1.4, 8.72], [-7.81, 0.0, 10.66], [-5.86, 4.15, 10.65], [-5.86, 2.77, 12.61], [-7.82, 1.38, 12.61], [0.0, 0.0, 14.56], [-5.87, 4.15, 14.56], [-5.87, 2.77, 16.52], [0.0, 1.38, 16.52], [0.0, 5.53, 18.47], [-5.87, 4.15, 18.47], [-5.87, 2.77, 20.43], [0.0, 1.38, 20.43], [0.0, 0.0, 22.38], [-5.87, 4.15, 22.38], [-5.87, 2.77, 24.34], [0.0, 1.38, 24.34], [-0.02, 5.54, 26.28], [-5.87, 4.18, 26.29], [-5.87, 2.72, 28.25], [-0.02, 1.37, 28.23], [-0.02, 0.19, 30.32], [-5.88, 4.52, 29.79], [-5.86, 3.64, 7.48], [-3.9, 0.52, 7.51], [-3.06, 3.62, 52.96], [-6.97, 0.93, 52.96], [-1.29, 5.11, 52.36], [-5.2, 4.97, 52.37], [-3.32, 0.83, 52.64], [-7.24, 3.71, 52.64], [-3.16, 2.35, 51.52], [-7.07, 2.19, 51.52], [-5.11, 2.69, 51.44], [-1.2, 1.86, 51.44], [-6.5, 0.44, 50.51], [-2.6, 4.1, 50.51], [-3.4, 1.34, 49.79], [-7.31, 3.21, 49.78], [-4.83, 4.58, 48.89], [-0.92, -0.03, 48.91], [-6.84, 4.94, 48.89], [-2.93, 5.14, 48.88], [-6.59, 0.82, 47.61], [-2.65, 3.72, 47.61], [-0.84, 2.16, 47.57], [-4.75, 2.39, 47.56], [-6.86, 3.74, 47.28], [-2.96, 0.81, 47.29], [-4.62, 3.58, 45.52], [-0.71, 0.98, 45.52], [-2.83, 5.15, 45.24], [-6.73, 4.93, 45.25], [-4.89, 0.96, 45.21], [-1.01, 3.61, 45.19], [-4.72, 2.36, 43.91], [-0.8, 2.19, 43.92], [-6.66, 2.74, 43.92], [-2.74, 1.83, 43.91], [-0.23, 0.44, 43.06], [-4.16, 4.11, 43.06], [-4.95, 1.35, 42.27], [-1.03, 3.2, 42.26], [-6.34, 4.58, 41.4], [-2.44, -0.03, 41.42], [-0.46, 4.95, 41.41], [-4.38, 5.13, 41.4], [-0.28, 0.82, 40.12], [-4.17, 3.72, 40.12], [-2.35, 2.16, 40.09], [-6.27, 2.39, 40.07], [-0.56, 3.74, 39.8], [-4.48, 0.81, 39.8], [-6.14, 3.58, 38.04], [-2.22, 0.98, 38.04], [-4.34, 5.15, 37.76], [-0.43, 4.93, 37.77], [-6.41, 0.96, 37.72], [-2.52, 3.61, 37.7], [-6.21, 2.36, 36.42], [-2.28, 2.2, 36.45], [-0.37, 2.74, 36.47], [-4.24, 1.82, 36.38], [-1.75, 0.35, 35.61], [-5.67, 4.12, 35.62], [-6.59, 1.28, 34.89], [-2.43, 3.1, 34.67], [-0.03, 4.52, 33.87], [-3.91, 5.39, 33.95], [-1.95, 4.96, 33.97], [-5.88, 5.08, 33.88], [-1.76, 0.91, 32.85], [-5.67, 3.61, 32.71], [-3.85, 2.07, 32.71], [-7.72, 2.32, 32.69], [-2.03, 3.72, 31.98], [-5.89, 0.87, 32.52]], "largest_force_eV_per_A": 0.044}, "notes_on_the_results": {"warnings": ["Alone, the slab of SiGe has states deep in its gap, as a face that isn't fully reconstructed does. Its bare levels, the dipole and the work may therefore be far from a real surface's, and so may the line-up where the crystals hardly bond.", "The slab of LaTaO₄ carries a field, by which its levels are put 0.13 eV higher at the interface than in its middle. The values are less sure for that."]}, "run_times": ["structure search with the learned potential PET-MAD and D3 (124 atoms): 268 s on 16 vCPUs (AMD EPYC).", "r²SCAN+rVV10 potentials and edges of a bulk crystal in our DFT code, 2 runs (2 to 24 atoms): 3 to 8 s each on 16 vCPUs (AMD EPYC).", "HSE06 band edges of a bulk crystal in our DFT code (2 atoms): 4 s on 16 vCPUs (AMD EPYC).", "HSE06 band edges of a bulk crystal in our DFT code (24 atoms): 14 s on 60 vCPUs (AMD EPYC).", "r²SCAN+rVV10 relaxation of a slab in our DFT code, 3 runs (52 to 124 atoms): 59 to 323 s each on 16 vCPUs (AMD EPYC).", "r²SCAN+rVV10 single point of a slab in our DFT code, 3 runs (52 to 124 atoms): 36 to 125 s each on 16 vCPUs (AMD EPYC)."]}